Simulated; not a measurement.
{"formula": "Sc3C2F", "space_group": "Immm", "property": "Bader charges", "method": {"name": "r²SCAN, with Bader's analysis of the density", "program": "our DFT code", "known_error": "In our tests on over 100 crystals, our DFT code's and VASP's mean charges of an element differed by 0.01 e in the median, and by about 0.3 e at most, in perchlorates, where our DFT code's match a calculation with all the electrons."}, "notes": ["Sites are numbered by element in the order of the structure's list, and are given only where an element's atoms differ by 0.05 e or more.", "A Bader charge is not an oxidation state: in a salt it's usually smaller, and in an alloy it also counts how the atoms share the space.", "Our own script averages the atoms' charges, and gives any maximum of the density on a bond between two like atoms of a non-metal or metalloid to those atoms.", "Electrons between the atoms, as in an electride, count as an atom's unless the density has a maximum there."], "caution": "The crystal's structure or ground state is in some doubt; see the notes after the results.", "values": {"mean_charges_e": {"Sc": 1.76, "C": -2.19, "F": -0.9}, "charges_of_unlike_sites_e": {"Sc1": 1.8, "Sc2": 1.74}, "mean_basin_volumes_Å3": {"Sc": 9.7, "C": 17.7, "F": 12.5}}, "structure": {"cell": {"a": 3.314, "b": 4.624, "c": 10.038}, "sites": [["Sc", "2a", 0, 0, 0], ["Sc", "4i", 0, 0, 0.3138], ["C", "4j", 0.5, 0, 0.1621], ["F", "2d", 0.5, 0, 0.5]], "relaxed_in": "r²SCAN", "starting_structure": "a guess, made by putting other elements into another crystal's structure, and relaxing or resizing it with learned potentials"}, "ground_state": {"method": "r²SCAN", "program": "our DFT code", "energy_above_hull_meV_per_atom": 0, "magnetic_order": "none"}, "notes_on_the_results": {"notes": ["The remaining notes are on the crystal's structure and ground state.", "The ground state's bands, in r²SCAN, touch or overlap only slightly, and that functional can close a real gap."]}, "run_times": {"this_property": ["Our DFT code, r²SCAN single point with Bader charges (6 atoms, 1,125 k-points): 13 s on 4 vCPUs (AMD EPYC)."]}}